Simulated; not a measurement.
{"subject": "Diffusion of the Si vacancy along the coincidence interface of C54 TiSi2(001) with Ru(0001)", "series": ["Vacancies, alone or with a guest, diffusing along the coincidence interface of C54 TiSi2(001) with Ru(0001), in which the moving element changes", "Diffusion of the Si vacancy along interfaces of TiSi2 (C54), in which the liner or cap changes"], "method": "Plane-wave PAW r²SCAN, at a cutoff of 450 eV, with no spin–orbit coupling, zero-point energy, tunnelling or entropy. The periodic cell has 132 sites and one defect, 9.5 Å from its images. Its size is fixed, as are the atoms at its second interface, 14.9 Å away through the TiSi2 and 8.3 Å on the other side. The perfect crystal's cell has 96 sites, and meshes that are about as dense. A learned potential proposed the defect's forms and the hops between them, some of several atoms at once, from 4.5 Å into the TiSi2, where heights are negative, to 1.0 Å beyond the interface. An optimiser of ours then relaxed on r²SCAN's forces the forms that might be lowest, and the forms and saddles of the lowest routes, aiming at 0.03 eV/Å, on 6 k-points and with a Gaussian smearing of 0.25 eV. Those runs had no spin. Each relaxed hop was traced from end to end, in steps that move no atom by more than about 1 Å, so a short one may have no points but its ends and its top. No frequencies were calculated. Each energy is a single point on 31 k-points, with a search for lower electronic states, extrapolated from a smearing of 0.15 eV. There the program solves a few k-points and interpolates to the rest, and the search's trials take a coarser mesh. The other methods are such single points on r²SCAN's deciding structures, on 31 k-points, scaled to their own volume of TiSi2: PBEsol (360 eV, lengths × 0.996) and RPBE (360 eV, lengths × 1.0114). Lengths, charges and moments are r²SCAN's. A route is a chain of hops that carries the defect on without end, at least partly along the named direction, and its migration barrier is its highest point over that defect's lowest form. Either element could hop into the vacancy, making antisites near it (up to three in the search's starts), so the defect is any such group that lacks one Si atom, and it travels whole. Routes that need a second vacancy are left out. The clean interface has the crystal's composition, and a strongly bound defect may mean that a real one doesn't. Each migration barrier counts from the lowest state in its own cell, so where the interface binds the mover it can have a higher one than the crystal and still carry more.", "known_errors": "In random cases without a gap, a second search, twice as hard and on another potential, changed the easiest direction's value by 0.03 eV on average (2% of the mean value), and by over 0.1 eV in 4 of 32, and the other direction's by 0.02 eV on average (1% of the mean value), and by over 0.1 eV in 3 of 32. In tests, mostly of metals' grain boundaries, a new search in a cell of about twice the area changed the easiest direction's value by 0.15 eV on average (8% of the mean value), and by over 0.1 eV in 7 of 12, and the other direction's by 0.13 eV on average (6% of the mean value), and by over 0.1 eV in 3 of 11. One ordered boundary or interface at 0 K isn't a real one, which is more disordered and has many routes. ", "lab_check": "This sort missed its lab check, of activation energies along wires' interfaces. Differences between liners or caps were off by 0.39 eV, or 128% of their measured size. Real liners and caps are often amorphous, and ours are crystals.", "clean_interface": {"method": "r²SCAN", "surface_cells_of_wire_and_partner": [1, 3], "angle_between_their_shortest_lattice_vectors_deg": 29.9, "wire_strain_percent": 0, "partner_principal_strains_percent": [2.0, 1.4], "wire_thickness_A": 14.9, "partner_thickness_A": 8.4, "wire_atoms_in_a_full_layer": 12, "wire_atoms_added_at_the_interface": 0, "wires_outer_layers": [{"atoms": 12, "spacing_from_the_partners_first_layer_A": 1.99}], "pairs_across_the_interface": {"Si-Ru": {"shortest_A": 2.45, "within_3.08_A": {"pairs_per_nm2": 30.5, "mean_A": 2.51}}, "Ti-Ru": {"shortest_A": 2.61, "within_3.67_A": {"pairs_per_nm2": 15.3, "mean_A": 2.63}}}, "work_of_separation_J_m2": 4.92, "work_of_parting_one_layer_within_the_wire_J_m2": 3.43, "found_by": "learned potentials' searches over translations and the number of the wire's formula units, with the lowest forms relaxed in r²SCAN. The orientation and termination were chosen, and the interface was kept sharp."}, "in_the_perfect_crystal": [{"defect": "the Si vacancy", "searched": {"PET-MAD": {"starts": 250, "forms": 206, "paths": 24}, "r²SCAN": {"forms": 7, "paths": 1}}, "forms": [{"form": "A", "emptiest_Si_site_before_it_was_emptied": {"neighbours_A": {"Si": [2.52, 2.52, 2.67, 2.79, 2.79, 3.19, 3.19, 3.19, 3.19], "Ti": [2.55, 2.55, 2.74, 2.74, 2.78]}, "next_atom_beyond_those_A": 4.18, "Voronoi_volume_A3": 13.9}, "nearest_atom_to_that_site_now_A": 2.52, "over_the_lowest_form_eV": {"r²SCAN": 0.0}}, {"form": "B", "antisites": ["Ti on Si, 2.8 Å from the empty site"], "element_of_the_empty_site": "Ti", "emptiest_Ti_site_before_it_was_emptied": {"neighbours_A": {"Si": [2.55, 2.55, 2.55, 2.55, 2.74, 2.74, 2.74, 2.74, 2.78, 2.78], "Ti": [3.19, 3.19, 3.19, 3.19]}, "next_atom_beyond_those_A": 4.18, "Voronoi_volume_A3": 14.0}, "nearest_atom_to_that_site_now_A": 2.24, "over_the_lowest_form_eV": {"r²SCAN": 1.74}}, {"form": "C", "antisites": ["Ti on Si, 2.7 Å from the empty site"], "element_of_the_empty_site": "Ti", "emptiest_Ti_site_before_it_was_emptied": {"neighbours_A": {"Si": [2.55, 2.55, 2.55, 2.55, 2.74, 2.74, 2.74, 2.74, 2.78, 2.78], "Ti": [3.19, 3.19, 3.19, 3.19]}, "next_atom_beyond_those_A": 4.18, "Voronoi_volume_A3": 14.0}, "nearest_atom_to_that_site_now_A": 2.36, "over_the_lowest_form_eV": {"r²SCAN": 1.93}}, {"form": "D", "antisites": ["Ti on Si, 4.2 Å from the empty site"], "element_of_the_empty_site": "Ti", "emptiest_Ti_site_before_it_was_emptied": {"neighbours_A": {"Si": [2.55, 2.55, 2.55, 2.55, 2.74, 2.74, 2.74, 2.74, 2.78, 2.78], "Ti": [3.19, 3.19, 3.19, 3.19]}, "next_atom_beyond_those_A": 4.18, "Voronoi_volume_A3": 14.0}, "nearest_atom_to_that_site_now_A": 2.41, "over_the_lowest_form_eV": {"r²SCAN": 2.28}}, {"form": "E", "antisites": ["Si on Ti, 2.7 Å from the empty site"], "atoms_between_sites": ["Ti"], "element_of_the_empty_site": "Si", "emptiest_Si_site_before_it_was_emptied": {"neighbours_A": {"Si": [2.52, 2.52, 2.67, 2.79, 2.79, 3.19, 3.19, 3.19, 3.19], "Ti": [2.55, 2.55, 2.74, 2.74, 2.78]}, "next_atom_beyond_those_A": 4.18, "Voronoi_volume_A3": 13.9}, "nearest_atom_to_that_site_now_A": 1.78, "host_atoms_well_off_their_sites": 1, "over_the_lowest_form_eV": {"r²SCAN": 2.68}}, {"form": "F", "antisites": ["Si on Ti, 5.5 Å from the empty site"], "atoms_between_sites": ["Si", "Si", "Si", "Ti"], "element_of_the_empty_site": "Si", "emptiest_Si_site_before_it_was_emptied": {"neighbours_A": {"Si": [2.52, 2.52, 2.67, 2.79, 2.79, 3.19, 3.19, 3.19, 3.19], "Ti": [2.55, 2.55, 2.74, 2.74, 2.78]}, "next_atom_beyond_those_A": 4.18, "Voronoi_volume_A3": 13.9}, "nearest_atom_to_that_site_now_A": 1.53, "host_atoms_well_off_their_sites": 4, "over_the_lowest_form_eV": {"r²SCAN": 2.68}}], "main_hops": [{"hop": 1, "between_forms": ["A", "A"], "atoms_that_move_A": [["Si", 2.64]], "Si_at_the_top": {"neighbours_A": {"Si": [2.3, 2.41], "Ti": [2.5, 2.52, 2.55, 2.71]}, "next_atom_beyond_those_A": 3.17, "Voronoi_volume_A3": 16.7, "Bader_charge_e": -0.75}, "top_over_its_two_ends_eV": {"r²SCAN": [0.39, 0.39]}, "top_over_the_lowest_form_eV": {"r²SCAN": 0.39}}], "lowest_route_in_any_direction": {"hops_in_a_repeat": 2, "repeat_A": 4.78, "highest_hop": 1, "migration_barrier_eV": {"r²SCAN": 0.39, "PBEsol": 0.48, "RPBE": 0.41}}}], "at_the_interface": [{"defect": "the Si vacancy", "searched": {"PET-MAD": {"starts": 764, "forms": 256, "paths": 62}, "r²SCAN": {"forms": 8, "paths": 2, "further_tops_looked_at": 2}}, "forms": [{"form": "A", "emptiest_Si_site_before_it_was_emptied": {"height_A": -0.94, "neighbours_A": {"Ru": [2.45, 2.49, 2.58], "Ti": [2.58, 2.71, 2.74, 2.83], "Si": [2.66, 2.68, 2.74, 2.83]}, "next_atom_beyond_those_A": 3.21, "Voronoi_volume_A3": 13.6}, "nearest_atom_to_that_site_now_A": 2.44, "over_the_lowest_form_eV": {"r²SCAN": 0.0}}, {"form": "B", "emptiest_Si_site_before_it_was_emptied": {"height_A": -0.94, "neighbours_A": {"Ru": [2.45, 2.51, 2.57], "Ti": [2.61, 2.74, 2.76, 2.77], "Si": [2.62, 2.68, 2.74, 2.83]}, "next_atom_beyond_those_A": 3.22, "Voronoi_volume_A3": 13.6}, "nearest_atom_to_that_site_now_A": 2.45, "over_the_lowest_form_eV": {"r²SCAN": 0.02}}, {"form": "C", "emptiest_Si_site_before_it_was_emptied": {"height_A": -3.19, "neighbours_A": {"Ti": [2.52, 2.55, 2.71, 2.75, 2.79], "Si": [2.53, 2.62, 2.65, 2.77, 2.84]}, "next_atom_beyond_those_A": 3.19, "Voronoi_volume_A3": 14.1}, "nearest_atom_to_that_site_now_A": 2.44, "over_the_lowest_form_eV": {"r²SCAN": 0.22}}, {"form": "D", "emptiest_Si_site_before_it_was_emptied": {"height_A": -3.2, "neighbours_A": {"Si": [2.52, 2.65, 2.66, 2.77, 2.84], "Ti": [2.53, 2.53, 2.72, 2.75, 2.79]}, "next_atom_beyond_those_A": 3.17, "Voronoi_volume_A3": 14.1}, "nearest_atom_to_that_site_now_A": 2.43, "over_the_lowest_form_eV": {"r²SCAN": 0.27}}, {"form": "E", "emptiest_Si_site_before_it_was_emptied": {"height_A": -3.2, "neighbours_A": {"Si": [2.52, 2.65, 2.66, 2.77, 2.84], "Ti": [2.53, 2.53, 2.72, 2.75, 2.79]}, "next_atom_beyond_those_A": 3.17, "Voronoi_volume_A3": 14.1}, "nearest_atom_to_that_site_now_A": 1.5, "host_atoms_well_off_their_sites": 1, "over_the_lowest_form_eV": {"r²SCAN": 0.43}}, {"form": "F", "antisites": ["Ti on Si, 2.7 Å from the empty site"], "element_of_the_empty_site": "Ti", "emptiest_Ti_site_before_it_was_emptied": {"height_A": -1.11, "neighbours_A": {"Si": [2.52, 2.53, 2.71, 2.74, 2.74, 2.76, 2.77, 2.83], "Ru": [2.61, 2.63, 2.66], "Ti": [3.07, 3.21]}, "next_atom_beyond_those_A": 3.7, "Voronoi_volume_A3": 13.8}, "nearest_atom_to_that_site_now_A": 2.26, "over_the_lowest_form_eV": {"r²SCAN": 0.66}}, {"form": "G", "antisites": ["Si on Ti, 2.5 Å from the empty site", "Ti on Si, 2.6 Å from the empty site"], "element_of_the_empty_site": "Si", "emptiest_Si_site_before_it_was_emptied": {"height_A": -3.19, "neighbours_A": {"Ti": [2.52, 2.55, 2.71, 2.75, 2.79], "Si": [2.53, 2.62, 2.65, 2.77, 2.84]}, "next_atom_beyond_those_A": 3.19, "Voronoi_volume_A3": 14.1}, "nearest_atom_to_that_site_now_A": 2.05, "over_the_lowest_form_eV": {"r²SCAN": 0.68}}], "main_hops": [{"hop": 1, "between_forms": ["D", "C"], "atoms_that_move_A": [["Si", 2.56]], "Si_at_the_top": {"height_A": -3.16, "neighbours_A": {"Ti": [2.47, 2.48], "Si": [2.55, 2.62, 2.69, 2.7]}, "next_atom_beyond_those_A": 3.0, "Voronoi_volume_A3": 17.0, "Bader_charge_e": -0.65}, "top_over_its_two_ends_eV": {"r²SCAN": [0.19, 0.24]}, "top_over_the_lowest_form_eV": {"r²SCAN": 0.46}}, {"hop": 2, "between_forms": ["C", "D"], "atoms_that_move_A": [["Si", 2.7]], "Si_at_the_top": {"height_A": -3.55, "neighbours_A": {"Si": [2.31, 2.49], "Ti": [2.52, 2.53, 2.59, 2.61]}, "next_atom_beyond_those_A": 3.19, "Voronoi_volume_A3": 16.6, "Bader_charge_e": -0.79}, "top_over_its_two_ends_eV": {"r²SCAN": [0.25, 0.2]}, "top_over_the_lowest_form_eV": {"r²SCAN": 0.47}}], "lowest_route_along_[110]": {"hops_in_a_repeat": 2, "repeat_A": {"[110]": 2.36, "the normal to [110]": 4.13}, "highest_hop": 2, "migration_barrier_eV": {"r²SCAN": 0.47, "PBEsol": 0.54, "RPBE": 0.44}}, "lowest_route_along_the_normal_to_[110]": {"hops_in_a_repeat": 2, "repeat_A": {"[110]": 2.36, "the normal to [110]": 4.13}, "highest_hop": 2, "migration_barrier_eV": {"r²SCAN": 0.47, "PBEsol": 0.54, "RPBE": 0.44}}}], "result": {"in the perfect crystal": {"migration_barrier_eV": {"r²SCAN": 0.39, "PBEsol": 0.48, "RPBE": 0.41}}, "along [110]": {"migration_barrier_eV": {"r²SCAN": 0.47, "PBEsol": 0.54, "RPBE": 0.44}}, "along the normal to [110]": {"migration_barrier_eV": {"r²SCAN": 0.47, "PBEsol": 0.54, "RPBE": 0.44}}, "segregation_energy_eV_negative_if_bound": {"r²SCAN": -0.59, "PBEsol": -0.58, "RPBE": -0.51}, "easiest_top_over_the_lowest_state_in_the_perfect_crystal_eV": {"r²SCAN": -0.12, "PBEsol": -0.05, "RPBE": -0.07}, "easiest_direction_less_the_perfect_crystal_eV": {"r²SCAN": 0.08, "PBEsol": 0.05, "RPBE": 0.03}, "agreement": "In r²SCAN the migration barrier is higher along the interface. In PBEsol and RPBE the difference is within 0.05 eV of zero. They span 0.05 eV, or 62% of the largest.", "with_the_segregation_energy_counted": {"about": "That difference plus the segregation energy is the change in the activation energy of the flux that this defect carries, while it's dilute and in equilibrium with the perfect crystal. A strongly bound one soon fills its sites, and then gains less. Another defect may carry more.", "easiest_direction_less_the_perfect_crystal_eV": {"r²SCAN": -0.51, "PBEsol": -0.53, "RPBE": -0.48}, "agreement": "The methods agree on the sign. In r²SCAN, PBEsol and RPBE that flux has a lower activation energy along the interface. They span 0.05 eV, or 9% of the largest."}, "log10_rates": {"about": "The common logarithm of (kT/h) exp(−E/kT), per second, with that migration barrier as E. The prefactor is assumed, and entropies and correlation are left out, so it may be off by a few powers of ten. It's for a defect that is already there.", "at_100_C": {"easiest direction": {"r²SCAN": 6.5, "PBEsol": 5.6, "RPBE": 6.9, "spread": 1.3}, "perfect crystal": {"r²SCAN": 7.6, "PBEsol": 6.4, "RPBE": 7.4, "spread": 1.2}}, "at_400_C": {"easiest direction": {"r²SCAN": 9.6, "PBEsol": 9.1, "RPBE": 9.9, "spread": 0.8}, "perfect crystal": {"r²SCAN": 10.2, "PBEsol": 9.6, "RPBE": 10.1, "spread": 0.6}}}}, "structures": {"of": "the Si vacancy, at the interface, relaxed in r²SCAN", "cell_A": [[9.5153, 0.0, 0.0], [4.7153, 8.2648, 0.0], [-1.969, -2.0813, 23.2306]], "interface_at_z_A": 11.62, "symbols": "Ti Ti Ru Ru Ru Ru Ru Ru Ti Ti Ru Ru Ru Ru Ru Ru Si Si Si Si Si Si Si Si Ti Ti Ti Ti Ti Ti Ti Ti Ti Ti Ti Ti Ru Ru Ru Ru Ru Ru Ru Ru Ru Ru Ru Ru Ru Ru Ru Ru Ru Ru Ti Ti Ti Ti Ti Ti Ti Ti Ti Ti Ti Ti Ru Ru Ru Ru Ru Ru Ru Ru Ru Ru Ru Ru Ru Ru Ru Ru Ru Ru Si Si Si Si Si Si Si Si Si Si Si Si Si Si Si Si Si Si Si Si Si Si Si Si Si Si Si Si Si Si Si Si Si Si Si Si Si Si Si Si Si Si Si Si Si Si Si", "lowest_form_A": [[4.13, 1.4, 21.06], [1.77, -2.74, 21.06], [0.09, -2.74, 18.99], [4.83, 0.02, 18.95], [4.85, -2.74, 18.99], [2.44, -1.38, 18.91], [2.47, -4.11, 18.95], [7.2, -1.38, 18.91], [11.24, 5.53, 21.06], [8.88, 1.4, 21.06], [7.21, 1.39, 18.99], [11.94, 4.15, 18.95], [11.97, 1.39, 18.99], [9.56, 2.75, 18.91], [9.59, 0.02, 18.95], [14.32, 2.75, 18.91], [4.1, -1.3, 20.88], [6.51, -0.01, 20.89], [-0.66, -1.3, 20.88], [1.76, -0.01, 20.89], [11.22, 2.83, 20.88], [13.63, 4.13, 20.89], [6.46, 2.83, 20.88], [8.87, 4.13, 20.89], [3.0, -0.59, 23.1], [0.64, -4.73, 23.1], [7.36, 1.48, 2.04], [5.0, -2.65, 2.04], [6.18, -0.59, 4.17], [1.41, -0.59, 4.17], [8.57, -0.59, 6.28], [3.82, -0.59, 6.32], [4.97, 1.47, 8.47], [2.61, -2.68, 8.47], [0.1, -2.66, 10.57], [4.92, -2.67, 10.54], [-0.76, -1.34, 12.63], [4.01, 1.38, 12.65], [4.06, -1.36, 12.6], [1.64, 0.0, 12.55], [1.66, -2.76, 12.66], [6.4, -0.01, 12.64], [0.08, -2.74, 14.72], [4.83, 0.02, 14.75], [4.85, -2.75, 14.71], [2.46, -1.37, 14.74], [2.47, -4.12, 14.75], [7.21, -1.38, 14.76], [-0.72, -1.37, 16.82], [4.01, 1.38, 16.84], [4.04, -1.37, 16.8], [1.66, 0.01, 16.81], [1.66, -2.75, 16.84], [6.42, 0.01, 16.82], [10.11, 3.54, 23.1], [7.76, -0.59, 23.1], [14.48, 5.61, 2.04], [12.12, 1.48, 2.05], [13.29, 3.54, 4.18], [8.53, 3.54, 4.17], [15.67, 3.54, 6.3], [10.91, 3.54, 6.31], [12.09, 5.6, 8.47], [9.74, 1.46, 8.46], [7.22, 1.38, 10.53], [11.99, 1.44, 10.52], [6.42, 2.77, 12.59], [11.17, 5.54, 12.65], [11.16, 2.77, 12.59], [8.76, 4.15, 12.56], [8.76, 1.37, 12.65], [13.52, 4.15, 12.57], [7.19, 1.39, 14.74], [11.94, 4.16, 14.75], [11.94, 1.38, 14.72], [9.57, 2.76, 14.74], [9.59, 0.0, 14.74], [14.32, 2.76, 14.74], [6.4, 2.77, 16.81], [11.13, 5.51, 16.84], [11.16, 2.76, 16.81], [8.78, 4.14, 16.81], [8.78, 1.38, 16.83], [13.54, 4.14, 16.8], [5.33, -1.98, 23.15], [5.42, 0.79, 23.14], [0.57, -1.98, 23.15], [3.06, -3.35, 23.14], [7.42, -1.25, 2.04], [2.58, -4.04, 2.03], [2.66, -1.25, 2.04], [4.94, 0.09, 2.03], [6.13, 2.15, 4.17], [1.47, -3.33, 4.18], [3.77, -1.98, 4.18], [3.82, 0.8, 4.18], [6.21, 0.81, 6.3], [1.4, -2.0, 6.32], [3.86, -3.32, 6.31], [6.17, -1.99, 6.3], [7.33, 0.04, 8.37], [0.23, -1.26, 8.45], [2.57, 0.03, 8.43], [5.06, -1.26, 8.46], [2.5, -4.05, 10.68], [2.54, -1.36, 10.68], [4.91, 0.07, 10.7], [12.45, 2.15, 23.15], [12.54, 4.92, 23.14], [7.69, 2.15, 23.15], [10.18, 0.79, 23.14], [14.53, 2.88, 2.04], [9.7, 0.09, 2.03], [9.77, 2.88, 2.04], [12.06, 4.22, 2.03], [13.25, 6.27, 4.17], [8.58, 0.81, 4.16], [10.89, 2.15, 4.18], [10.94, 4.93, 4.17], [13.32, 4.95, 6.31], [8.51, 2.14, 6.31], [10.97, 0.81, 6.3], [13.26, 2.13, 6.31], [14.44, 4.18, 8.45], [7.37, 2.87, 8.46], [9.67, 4.17, 8.44], [12.13, 2.89, 8.45], [14.4, 2.76, 10.69], [9.54, 0.04, 10.66], [9.63, 2.76, 10.68], [11.96, 4.24, 10.68]], "top_of_the_easiest_route_A": [[4.13, 1.4, 21.06], [1.77, -2.74, 21.06], [0.09, -2.74, 18.99], [4.83, 0.02, 18.95], [4.85, -2.74, 18.99], [2.44, -1.38, 18.91], [2.47, -4.11, 18.95], [7.2, -1.38, 18.91], [11.24, 5.53, 21.06], [8.88, 1.4, 21.06], [7.21, 1.39, 18.99], [11.94, 4.15, 18.95], [11.97, 1.39, 18.99], [9.56, 2.75, 18.91], [9.59, 0.02, 18.95], [14.32, 2.75, 18.91], [4.1, -1.3, 20.88], [6.51, -0.01, 20.89], [-0.66, -1.3, 20.88], [1.76, -0.01, 20.89], [11.22, 2.83, 20.88], [13.63, 4.13, 20.89], [6.46, 2.83, 20.88], [8.87, 4.13, 20.89], [2.99, -0.61, 23.1], [0.63, -4.74, 23.1], [7.35, 1.46, 2.04], [4.99, -2.67, 2.04], [6.16, -0.62, 4.16], [1.4, -0.61, 4.17], [8.56, -0.65, 6.32], [3.79, -0.61, 6.3], [4.98, 1.43, 8.46], [2.69, -2.68, 8.46], [0.13, -2.62, 10.5], [4.88, -2.67, 10.51], [-0.7, -1.35, 12.57], [4.01, 1.4, 12.65], [4.05, -1.36, 12.61], [1.68, 0.04, 12.6], [1.65, -2.74, 12.63], [6.42, 0.02, 12.57], [0.08, -2.74, 14.72], [4.83, 0.02, 14.75], [4.84, -2.74, 14.72], [2.45, -1.36, 14.75], [2.48, -4.11, 14.75], [7.22, -1.36, 14.75], [-0.71, -1.37, 16.81], [4.02, 1.39, 16.84], [4.04, -1.37, 16.81], [1.66, 0.01, 16.81], [1.66, -2.74, 16.84], [6.42, 0.01, 16.82], [10.1, 3.52, 23.1], [7.75, -0.61, 23.1], [14.46, 5.6, 2.04], [12.11, 1.47, 2.04], [13.27, 3.5, 4.15], [8.52, 3.51, 4.16], [15.65, 3.52, 6.28], [10.88, 3.51, 6.3], [12.0, 5.59, 8.45], [9.72, 1.49, 8.47], [7.22, 1.48, 10.51], [11.98, 1.45, 10.49], [6.42, 2.77, 12.63], [11.13, 5.53, 12.66], [11.18, 2.78, 12.59], [8.78, 4.16, 12.58], [8.77, 1.41, 12.66], [13.54, 4.17, 12.54], [7.19, 1.39, 14.73], [11.95, 4.16, 14.74], [11.95, 1.4, 14.74], [9.57, 2.77, 14.75], [9.59, 0.02, 14.75], [14.33, 2.78, 14.74], [6.4, 2.76, 16.81], [11.14, 5.52, 16.84], [11.16, 2.77, 16.81], [8.78, 4.15, 16.81], [8.78, 1.39, 16.84], [13.54, 4.15, 16.81], [5.32, -1.99, 23.14], [5.41, 0.77, 23.14], [0.57, -1.99, 23.15], [3.06, -3.36, 23.14], [7.4, -1.27, 2.03], [2.57, -4.06, 2.03], [2.65, -1.27, 2.04], [4.93, 0.07, 2.03], [6.11, 2.11, 4.17], [1.44, -3.35, 4.18], [3.76, -2.01, 4.16], [3.8, 0.78, 4.18], [6.21, 0.78, 6.3], [1.47, -2.0, 6.28], [3.83, -3.36, 6.28], [6.11, -2.01, 6.3], [7.39, 0.01, 8.46], [2.54, 0.04, 8.41], [5.02, -1.24, 8.44], [7.26, -1.35, 10.67], [2.49, -4.03, 10.68], [2.51, -1.34, 10.66], [4.84, 0.09, 10.68], [12.44, 2.14, 23.14], [12.53, 4.9, 23.13], [7.68, 2.14, 23.15], [10.17, 0.77, 23.13], [14.53, 2.86, 2.03], [9.69, 0.07, 2.03], [9.77, 2.86, 2.04], [12.05, 4.2, 2.02], [13.24, 6.28, 4.16], [8.56, 0.78, 4.19], [10.87, 2.11, 4.18], [10.91, 4.91, 4.17], [13.14, 4.91, 6.2], [8.49, 2.11, 6.31], [10.92, 0.76, 6.33], [13.27, 2.13, 6.33], [14.49, 5.02, 8.07], [7.33, 2.9, 8.42], [9.66, 4.17, 8.43], [12.15, 2.89, 8.43], [14.39, 2.74, 10.72], [9.62, 0.18, 10.72], [9.64, 2.8, 10.68], [11.97, 4.24, 10.66]]}, "run_times": ["search for forms and paths on the learned potential PET-MAD (131 atoms): 2,397 s on 16 vCPUs (AMD EPYC).", "r²SCAN relaxations of forms, paths and saddles in the DFT code, 14 runs (95 to 131 atoms): 205 to 1,550 s each on 8 vCPUs (AMD EPYC, Intel Xeon).", "search for forms and paths on the learned potential PET-MAD, 6 runs (95 to 131 atoms): 3 to 901 s each on 8 vCPUs (AMD EPYC, Intel Xeon).", "r²SCAN single point, with a search for lower electronic states, in the DFT code, 10 runs (131 to 132 atoms): 34 to 91 s each on one H200.", "PBEsol stresses of the perfect crystal, for its lattice, in the DFT code (6 atoms): 76 s on 16 vCPUs (AMD EPYC).", "PBEsol single point, with a search for lower electronic states, in the DFT code, 5 runs (131 to 132 atoms): 19 to 29 s each on one H200.", "RPBE stresses of the perfect crystal, for its lattice, in the DFT code (6 atoms): 59 s on 16 vCPUs (AMD EPYC).", "RPBE single point, with a search for lower electronic states, in the DFT code, 5 runs (131 to 132 atoms): 17 to 23 s each on one H200.", "r²SCAN single point, with a search for lower electronic states, in the DFT code, 8 runs (95 to 96 atoms): 369 to 502 s each on 8 vCPUs (AMD EPYC, Intel Xeon).", "PBEsol single point, with a search for lower electronic states, in the DFT code, 3 runs (95 to 96 atoms): 196 to 233 s each on 8 vCPUs (AMD EPYC).", "RPBE single point, with a search for lower electronic states, in the DFT code, 3 runs (95 to 96 atoms): 165 to 169 s each on 8 vCPUs (AMD EPYC)."]}